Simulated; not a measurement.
{"material": "P-6m2 InSe(0001) on Pnma GeS(001)", "family": "junctions of semiconductors and insulators", "design": {"substrate": "GeS", "film": "InSe P-6m2", "fit": 1}, "method": "One abrupt interface between two stoichiometric slabs in vacuum, at 0 K, with the film strained to the substrate. Indices are on the axes of each space group's standard setting. Each crystal was relaxed beforehand in r²SCAN+rVV10 in VASP. The learned potential PET-MAD ranked its faces and endings, and with D3 chose the arrangement, and but for magnetic metals and some other magnets set the film's thinning and inner displacements and each slab's far face, which DFT holds as they are. r²SCAN+rVV10 in our DFT code (PAW, 480 eV, dipole correction) relaxed up to 6 Å on each side of the interface, and the same atoms of each slab alone, for up to three pairs of endings. The values are those of the pair with the highest work of separation less the cost of its two cuts, which is the potential's less what the bare slabs gain in DFT. Band edges are those of the unstrained bulk crystals in HSE06, plus any spin–orbit shift from r²SCAN in VASP, lined up by the atoms' potentials in each slab's middle, and followed to the interface along any field there.", "check_against_measurements": {"summary": "The valence offsets were compared with published measurements on 103 pairs, whatever face was measured, and the conduction offsets on 40, many of them derived from measured gaps. They were 0.91 and 0.93 eV off (root mean square). Half of the valence offsets were within 0.38 eV, but 19 missed by over 1 eV, and the worst by 3.9 eV. Sorted afterwards, those with a face that is said to be made neutral by a partly filled plane, or with a warning of a field, did no better than predicting no change, and those with a gap of over 6 eV were about 1.2 eV off. The work and the dipole are unchecked. About a fifth of the library was added after this comparison: most of its magnets, ordered alloys and semimetals, every crystal of over 24 atoms, and those with Pr, Nd or a noble gas.", "properties": {"valence offset": {"bar": "missed, with a mean error in a change of 0.92 eV, against a bar of 0.35 and 1.76 for predicting no change", "least_change_taken_as_resolved": "0.95 eV"}, "conduction offset": {"bar": "missed, with a mean error in a change of 0.70 eV, against a bar of 0.35 and 1.42 for predicting no change", "least_change_taken_as_resolved": "0.95 eV"}}}, "warnings": ["Nothing tests how far the two crystals would react in time, or whether this interface could be grown. Other faces, endings or oxygen contents can give very different values."], "substrate": {"formula": "GeS", "space_group": "Pnma", "lattice_lengths_A": [10.519, 3.602, 4.409], "face": "(001)", "cells_in_the_ending": 1, "outer_planes_before_relaxing": "Ge, S₂ at 1.6 Å, Ge at 2.2 Å", "on_the_relaxed_bare_face": "each element's outermost atom lies at a depth of 0.0 Å for Ge and 1.2 Å for S", "hse06_gap_eV": 1.69, "r2scan_rvv10_gap_without_spin_orbit_coupling_eV": 1.3, "spin_orbit_coupling_included": true, "bare_ionisation_energy_eV": 5.11, "bare_electron_affinity_eV": 3.42}, "film": {"formula": "InSe", "space_group": "P-6m2", "lattice_lengths_A": [4.026, 4.026, 16.891], "face": "(0001)", "cells_in_the_ending": 1, "outer_planes_before_relaxing": "Se, In at 1.3 Å", "on_the_relaxed_bare_face": "each element's outermost atom lies at a depth of 0.0 Å for Se and 1.2 Å for In", "note": "The lattice lengths are the unstrained crystal's, and the bare levels the strained film's.", "hse06_gap_eV": 1.1, "r2scan_rvv10_gap_without_spin_orbit_coupling_eV": 0.79, "spin_orbit_coupling_included": true, "bare_ionisation_energy_eV": 5.72, "bare_electron_affinity_eV": 4.62}, "fit": "5 cells of InSe(0001) on 2 of GeS(001), with [10-10] along [010], in 75.8 Å² and 160 atoms; the film is strained by +4.5% and +3.3% in the plane and −2.8% along its normal", "values": {"valence_offset_eV": -0.61, "conduction_offset_eV": -1.19, "work_of_separation_J_per_m2": 0.2, "shortest_distance_across_A": 3.3, "interface_dipole_eV": 0.01, "alignment": "staggered (type II), with the lower conduction edge in InSe and the higher valence edge in GeS"}, "standard_errors": {}, "definitions": {"valence_offset_eV": "The film's valence edge less the substrate's.", "conduction_offset_eV": "The film's conduction edge less the substrate's.", "work_of_separation_J_per_m2": "The energy to part the interface into two relaxed slabs, with the film still strained.", "shortest_distance_across_A": "The shortest distance between an atom of the substrate and one of the film.", "interface_dipole_eV": "How far joining raises the film's levels against the substrate's, from where a common vacuum level puts them."}, "search": ["the learned potential PET-MAD, with D3's dispersion, relaxed 32 placings, and has a work of separation of 0.20 J/m² for this one", "GeS ends, before relaxing and in one cell of its face, in Ge, S₂ at 1.6 Å, Ge at 2.2 Å", "InSe ends, before relaxing and in one cell of its face, in Se, In at 1.3 Å"], "other_endings": [], "bonding": "shortest distance across 3.30 Å (Se–Ge, the film's atom first); contacts within 1.17 times their covalent radii and 0.7 Å of both atoms' shortest: none", "structure": {"cell_A": [[-7.204, 0.0, 0.0], [-3.602, -10.519, 0.0], [0.0, 0.0, 69.12]], "symbols": "Ge S S Ge Ge S S Ge Ge S S Ge Ge S S Ge Ge S S Ge Ge S S Ge Ge S S Ge Ge S S Ge Ge S S Ge Ge S S Ge Ge S S Ge Ge S S Ge Ge S S Ge Ge S S Ge Ge S S Ge Ge S S Ge Ge S S Ge Ge S S Ge Ge S S Ge Ge S S Ge Se In In Se Se In In Se Se In In Se Se In In Se Se In In Se Se In In Se Se In In Se Se In In Se Se In In Se Se In In Se Se In In Se Se In In Se Se In In Se Se In In Se Se In In Se Se In In Se Se In In Se Se In In Se Se In In Se Se In In Se", "substrate_atoms": 80, "positions_from_the_learned_potential_A": [[-4.5, -10.05, 7.17], [-6.3, -9.04, 8.44], [-4.5, -1.59, 8.46], [-6.31, -6.6, 8.93], [-6.3, -1.27, 10.05], [-4.5, -6.89, 10.51], [-6.3, -3.63, 10.64], [-4.5, -9.26, 11.24], [-4.5, -3.94, 12.23], [-6.3, -8.91, 12.83], [-4.5, -1.59, 12.94], [-6.3, -6.56, 13.48], [-6.3, -1.3, 14.53], [-4.5, -6.85, 15.08], [-6.3, -3.66, 15.14], [-4.5, -9.22, 15.69], [-4.5, -3.96, 16.73], [-6.3, -8.92, 17.28], [-4.5, -1.59, 17.34], [-6.3, -6.56, 17.89], [-6.3, -1.3, 18.94], [-4.5, -6.85, 19.49], [-6.3, -3.66, 19.55], [-4.5, -9.22, 20.1], [-4.5, -3.96, 21.14], [-6.3, -8.92, 21.69], [-4.5, -1.59, 21.75], [-6.3, -6.56, 22.3], [-6.3, -1.3, 23.35], [-4.5, -6.86, 23.89], [-6.31, -3.65, 23.96], [-4.51, -9.21, 24.62], [-4.52, -3.98, 25.58], [-6.31, -8.89, 26.21], [-4.53, -1.61, 26.29], [-6.31, -6.51, 26.78], [-6.31, -1.34, 27.9], [-4.52, -6.85, 28.37], [-6.3, -3.76, 28.41], [-4.43, -4.74, 29.6], [-8.1, -10.05, 7.17], [-9.9, -9.04, 8.44], [-0.9, -1.59, 8.46], [-2.7, -6.6, 8.93], [-2.7, -1.27, 10.05], [-8.11, -6.89, 10.51], [-2.7, -3.63, 10.64], [-8.1, -9.26, 11.24], [-8.1, -3.94, 12.23], [-9.9, -8.91, 12.83], [-0.9, -1.59, 12.94], [-2.7, -6.56, 13.48], [-2.7, -1.3, 14.53], [-8.1, -6.85, 15.08], [-2.7, -3.66, 15.14], [-8.1, -9.22, 15.69], [-8.1, -3.96, 16.73], [-9.91, -8.92, 17.28], [-0.9, -1.59, 17.34], [-2.7, -6.56, 17.89], [-2.7, -1.3, 18.94], [-8.1, -6.85, 19.49], [-2.7, -3.66, 19.55], [-8.1, -9.22, 20.1], [-8.1, -3.96, 21.14], [-9.91, -8.92, 21.69], [-0.9, -1.59, 21.75], [-2.7, -6.56, 22.3], [-2.7, -1.3, 23.35], [-8.11, -6.86, 23.89], [-2.71, -3.65, 24.0], [-8.1, -9.22, 24.62], [-8.1, -3.99, 25.58], [-9.91, -8.92, 26.2], [-0.89, -1.62, 26.3], [-2.71, -6.55, 26.77], [-2.71, -1.37, 27.88], [-8.11, -6.85, 28.36], [-2.72, -3.78, 28.17], [-8.18, -4.73, 29.57], [-1.57, -0.76, 61.95], [-3.98, -0.76, 60.77], [-3.98, -0.76, 57.97], [-1.57, -0.76, 56.78], [-2.77, -2.87, 53.72], [-1.58, -0.76, 52.55], [-1.58, -0.76, 49.75], [-2.77, -2.87, 48.57], [-1.57, -0.76, 45.51], [-3.98, -0.76, 44.34], [-3.98, -0.76, 41.54], [-1.57, -0.76, 40.36], [-2.77, -2.87, 37.3], [-1.57, -0.76, 36.12], [-1.54, -0.74, 33.31], [-2.76, -2.85, 32.14], [-5.17, -2.86, 61.95], [-7.58, -2.86, 60.77], [-7.58, -2.86, 57.97], [-5.17, -2.86, 56.78], [-6.37, -4.97, 53.72], [-5.18, -2.87, 52.55], [-5.18, -2.86, 49.75], [-6.37, -4.97, 48.57], [-5.17, -2.87, 45.51], [-7.58, -2.87, 44.34], [-7.58, -2.86, 41.54], [-5.17, -2.86, 40.36], [-6.37, -4.97, 37.3], [-5.18, -2.86, 36.14], [-5.16, -2.82, 33.35], [-6.36, -4.99, 32.29], [-5.17, -7.07, 61.95], [-7.58, -7.07, 60.77], [-7.58, -7.07, 57.97], [-5.17, -7.07, 56.78], [-6.37, -9.18, 53.72], [-5.18, -7.08, 52.55], [-5.18, -7.07, 49.75], [-6.37, -9.18, 48.57], [-5.17, -7.07, 45.51], [-7.58, -7.07, 44.34], [-7.58, -7.07, 41.54], [-5.17, -7.07, 40.36], [-6.37, -9.18, 37.3], [-5.18, -7.08, 36.13], [-5.13, -7.15, 33.33], [-6.34, -9.18, 32.07], [-8.77, -4.97, 61.95], [-3.98, -4.97, 60.77], [-3.98, -4.97, 57.97], [-8.77, -4.97, 56.78], [-2.77, -7.07, 53.72], [-8.78, -4.97, 52.55], [-8.78, -4.97, 49.75], [-2.77, -7.07, 48.57], [-8.78, -4.97, 45.51], [-3.98, -4.97, 44.34], [-3.98, -4.97, 41.54], [-8.77, -4.97, 40.36], [-2.77, -7.07, 37.3], [-8.79, -4.97, 36.14], [-8.83, -4.98, 33.35], [-2.75, -7.08, 32.1], [-8.77, -9.18, 61.95], [-3.98, -9.18, 60.77], [-3.98, -9.17, 57.97], [-8.77, -9.17, 56.78], [-6.37, -0.76, 53.72], [-8.78, -9.18, 52.55], [-8.78, -9.18, 49.75], [-6.37, -0.76, 48.57], [-8.78, -9.18, 45.51], [-3.98, -9.18, 44.34], [-3.98, -9.17, 41.54], [-8.77, -9.17, 40.36], [-6.37, -0.76, 37.3], [-8.78, -9.18, 36.11], [-8.74, -9.18, 33.28], [-6.35, -0.77, 32.09]], "relaxed_positions_A": [[-4.5, -10.05, 7.17], [-6.3, -9.04, 8.44], [-4.5, -1.59, 8.46], [-6.31, -6.6, 8.93], [-6.3, -1.27, 10.05], [-4.5, -6.89, 10.51], [-6.3, -3.63, 10.64], [-4.5, -9.26, 11.24], [-4.5, -3.94, 12.23], [-6.3, -8.91, 12.83], [-4.5, -1.59, 12.94], [-6.3, -6.56, 13.48], [-6.3, -1.3, 14.53], [-4.5, -6.85, 15.08], [-6.3, -3.66, 15.14], [-4.5, -9.22, 15.69], [-4.5, -3.96, 16.73], [-6.3, -8.92, 17.28], [-4.5, -1.59, 17.34], [-6.3, -6.56, 17.89], [-6.3, -1.3, 18.94], [-4.5, -6.85, 19.49], [-6.3, -3.66, 19.55], [-4.5, -9.22, 20.1], [-4.5, -3.96, 21.14], [-6.3, -8.92, 21.69], [-4.5, -1.59, 21.75], [-6.3, -6.56, 22.3], [-6.3, -1.3, 23.35], [-4.5, -6.85, 23.9], [-6.31, -3.65, 23.97], [-4.51, -9.2, 24.6], [-4.52, -3.99, 25.57], [-6.31, -8.88, 26.2], [-4.52, -1.58, 26.24], [-6.31, -6.51, 26.76], [-6.31, -1.32, 27.84], [-4.52, -6.85, 28.38], [-6.31, -3.78, 28.32], [-4.43, -4.73, 29.51], [-8.1, -10.05, 7.17], [-9.9, -9.04, 8.44], [-0.9, -1.59, 8.46], [-2.7, -6.6, 8.93], [-2.7, -1.27, 10.05], [-8.11, -6.89, 10.51], [-2.7, -3.63, 10.64], [-8.1, -9.26, 11.24], [-8.1, -3.94, 12.23], [-9.9, -8.91, 12.83], [-0.9, -1.59, 12.94], [-2.7, -6.56, 13.48], [-2.7, -1.3, 14.53], [-8.1, -6.85, 15.08], [-2.7, -3.66, 15.14], [-8.1, -9.22, 15.69], [-8.1, -3.96, 16.73], [-9.91, -8.92, 17.28], [-0.9, -1.59, 17.34], [-2.7, -6.56, 17.89], [-2.7, -1.3, 18.94], [-8.1, -6.85, 19.49], [-2.7, -3.66, 19.55], [-8.1, -9.22, 20.1], [-8.1, -3.96, 21.14], [-9.91, -8.92, 21.69], [-0.9, -1.59, 21.75], [-2.7, -6.56, 22.3], [-2.7, -1.3, 23.35], [-8.11, -6.85, 23.9], [-2.71, -3.65, 24.0], [-8.1, -9.2, 24.6], [-8.1, -3.99, 25.57], [-9.91, -8.91, 26.2], [-0.89, -1.59, 26.24], [-2.71, -6.55, 26.76], [-2.71, -1.38, 27.83], [-8.1, -6.85, 28.37], [-2.72, -3.81, 28.06], [-8.2, -4.72, 29.5], [-1.55, -0.76, 61.9], [-3.96, -0.76, 60.72], [-3.96, -0.76, 57.92], [-1.55, -0.76, 56.74], [-2.75, -2.87, 53.68], [-1.56, -0.77, 52.5], [-1.56, -0.76, 49.71], [-2.75, -2.87, 48.53], [-1.55, -0.76, 45.47], [-3.96, -0.76, 44.29], [-3.96, -0.76, 41.5], [-1.55, -0.76, 40.31], [-2.75, -2.87, 37.25], [-1.56, -0.76, 36.08], [-1.54, -0.74, 33.28], [-2.75, -2.83, 32.12], [-5.15, -2.87, 61.9], [-7.56, -2.87, 60.72], [-7.57, -2.86, 57.92], [-5.16, -2.86, 56.74], [-6.35, -4.97, 53.68], [-5.16, -2.87, 52.5], [-5.16, -2.87, 49.71], [-6.35, -4.97, 48.53], [-5.16, -2.87, 45.47], [-7.57, -2.87, 44.29], [-7.57, -2.86, 41.5], [-5.16, -2.86, 40.31], [-6.35, -4.97, 37.25], [-5.16, -2.86, 36.1], [-5.15, -2.83, 33.31], [-6.34, -4.99, 32.22], [-5.15, -7.07, 61.9], [-7.56, -7.07, 60.72], [-7.57, -7.07, 57.92], [-5.16, -7.07, 56.74], [-6.35, -9.18, 53.68], [-5.16, -7.08, 52.5], [-5.16, -7.07, 49.71], [-6.35, -9.18, 48.53], [-5.16, -7.07, 45.47], [-7.57, -7.08, 44.29], [-7.57, -7.07, 41.5], [-5.16, -7.07, 40.31], [-6.35, -9.18, 37.25], [-5.16, -7.08, 36.09], [-5.12, -7.13, 33.3], [-6.34, -9.18, 32.07], [-8.75, -4.97, 61.9], [-3.96, -4.97, 60.72], [-3.96, -4.97, 57.92], [-8.76, -4.97, 56.74], [-2.75, -7.08, 53.68], [-8.76, -4.97, 52.5], [-8.76, -4.97, 49.71], [-2.75, -7.07, 48.53], [-8.76, -4.97, 45.47], [-3.96, -4.97, 44.29], [-3.96, -4.97, 41.5], [-8.76, -4.97, 40.31], [-2.75, -7.08, 37.25], [-8.77, -4.97, 36.08], [-8.8, -4.98, 33.29], [-2.74, -7.08, 32.07], [-8.75, -9.18, 61.9], [-3.96, -9.18, 60.72], [-3.96, -9.17, 57.92], [-8.76, -9.17, 56.74], [-6.35, -0.76, 53.68], [-8.76, -9.18, 52.5], [-8.76, -9.18, 49.71], [-6.35, -0.76, 48.53], [-8.76, -9.18, 45.47], [-3.96, -9.18, 44.29], [-3.96, -9.17, 41.5], [-8.76, -9.17, 40.31], [-6.35, -0.76, 37.25], [-8.76, -9.18, 36.07], [-8.74, -9.18, 33.26], [-6.35, -0.77, 32.08]], "largest_force_eV_per_A": 0.02}, "run_times": ["structure search with the learned potential PET-MAD and D3 (160 atoms): 234 s on 16 vCPUs (Intel Xeon).", "r²SCAN+rVV10 potentials and edges of a bulk crystal in our DFT code, 2 runs (8 atoms): 6 to 7 s each on 16 vCPUs (AMD EPYC, Intel Xeon).", "HSE06 band edges of a bulk crystal in our DFT code, 2 runs (8 atoms): 6 to 10 s each on 16 vCPUs (AMD EPYC).", "r²SCAN+rVV10 relaxation of a slab in our DFT code, 3 runs (80 to 160 atoms): 77 to 1,036 s each on 16 vCPUs (AMD EPYC, Intel Xeon).", "r²SCAN+rVV10 single point of a slab in our DFT code, 3 runs (80 to 160 atoms): 39 to 358 s each on 16 vCPUs (AMD EPYC, Intel Xeon)."]}